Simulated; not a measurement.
{"title": "Electromigration barriers: the divacancy in HfAl", "crystal": {"formula": "HfAl", "structure": "CrB type", "space group": "Cmcm (63)", "r²SCAN conventional cell's edges in Å, and its angles": [3.25, 10.82, 4.272, 90.0, 90.0, 90.0]}, "method": "Plane-wave PAW DFT in our DFT code, in a periodic cell of 96 sites, at the perfect crystal's lattice at 0 K, with no spin–orbit coupling or zero-point energy. The learned potential PET-MAD proposed the starting structures, and gives none of the values. Structures and vibrations are r²SCAN's, without spin, with 0.25 eV of Gaussian smearing and k-points about 0.24 Å⁻¹ apart. Energies are single points on an interpolated mesh that is three times as fine, extrapolated from 0.15 eV of smearing to none, each with a search for lower electronic and magnetic states at 0.37 Å⁻¹. PBEsol and RPBE take those structures, scaled to their own volumes of the crystal. The smooth cutoff's middle is 360 eV in r²SCAN and 360 eV in the others. Each energy is corrected to zero pressure, by r²SCAN's stress and bulk modulus. The vibrations of form 2 and the saddle of hop 6 were run separately, in 25 minutes on an H100, and aren't among its listed runs.", "lab_check": "This method missed its lab check. The main method differed from the measured values of 12 energies of vacancies' formation and migration by 12% on average; 5 elements' activation energies of self-diffusion by 3% on average; 5 elements' diffusion coefficients at high temperatures by a factor of 6.9 on average (all too low); 7 tracers' activation energies in compounds by 27% on average (5 too high); and 4 tracers' diffusion coefficients in compounds by a factor of 110 on average (all too low). Those are in Al, Co, Cu, Mo, MoSi2, Ni2Si, Ni3Al, NiAl, TiAl and W, and we found no firm value for Ru, Rh or Ir. Only the compounds' tracers were outside our limits. Compounds were taken as exactly stoichiometric, though a slight excess of one element can move their energies by more than these misses.", "our_tests": "In r²SCAN, in five or six crystals of high symmetry, cells of over twice the size moved 24 single defects' formation energies by 2% on average (0.13 eV at most), and 10 vacancies' barriers by 2% (0.08 eV). One of those cells' 9 searches for an interstitial missed its lowest form, by 0.2 eV. Denser k-points moved such energies by under 1% on average, and prefactors by up to threefold. A second search, on another potential, repeated 20 of 20 defects' barriers, and VASP's single points differed on 13 by under 1% on average (0.04 eV at most). A search can still miss a lower form or route. ", "about": "As this defect travels it carries 1 Al atom the other way and 1 Hf atom the other way. A migration barrier is the highest saddle of the lowest route found on which the defect advances without end, over the lowest form that has the same atoms, which needn't lie on that route. How much it carries depends on its number too, so the activation energy adds its formation energy, with atoms taken from or given to the bulk. That is an effective energy at 300 °C, with the chemical potentials that the bulk's single defects set at the exact composition. Rates are from classical harmonic transition-state theory, with the forms in equilibrium with each other, and are poor for barriers under about 0.15 eV. All methods use r²SCAN's vibrations of all the free atoms, in which any mode under 1.0 THz counts as that, but for a saddle's unstable one. Diffusion is that of a walk on the listed hops. A hop with no prefactor of its own takes that of r²SCAN's limiting one, and a form with no vibrations of its own takes the entropy of r²SCAN's lowest. The walk's count of parallel paths can be threefold off. The temperatures stand for a working chip, an accelerated test and the hottest step in making its wiring, at zero pressure. The current's force isn't calculated here. Lengths are in Å, volumes in Å³, charges in e and moments in μB. Bader charges are rough, and are left out where the program found their basins unstable.", "search": {"about": "The potential tried hops of near atoms of either element into an empty site, and of two in a chain where one alone fell back. The defect had to stay within about 5 Å across, with at most three further misplaced atoms or empty sites. It sought no saddle over 7 eV. r²SCAN screened the likely hops by single points, and refined the lowest routes by climbing-image elastic bands.", "on the potential": {"forms": 264, "elastic bands": 547}, "in r²SCAN": {"single points": 41, "relaxations": 7, "elastic bands": 8}}, "effective formation energy of its lowest form, eV": {"r²SCAN": 4.64, "PBEsol": 4.58, "RPBE": 4.14, "spread": "0.49 eV, or 11% of their mean size"}, "binding energy of form 1 against its parts far apart (Al vacancy and Hf vacancy), in eV, positive if bound": {"r²SCAN": 0.66, "PBEsol": 0.58, "RPBE": 0.57}, "supercell": [[-9.7495, 0.0, 8.5434], [-9.7495, 0.0, -8.5434], [0.0, -10.8201, -8.5434]], "perfect crystal, in r²SCAN": {"Al": {}, "Hf": {}}, "forms, with energies over each method's lowest": [{"form": 1, "energy, eV": {"r²SCAN": 0.0, "PBEsol": 0.0, "RPBE": 0.0}, "in r²SCAN": {"parts": [{"part": "Al vacancy", "neighbours": {"Al": "2 at 2.54, 2 at 3.29", "Hf": "4 at 2.87, 2 at 2.98"}, "neighbours in the perfect cell": {"Al": "2 at 2.62, 2 at 3.25", "Hf": "4 at 2.86, 1 at 2.89, 2 at 3.00"}}, {"part": "Hf vacancy", "neighbours": {"Al": "4 at 2.68, 2 at 2.97", "Hf": "6 at 3.30"}, "neighbours in the perfect cell": {"Al": "4 at 2.86, 1 at 2.89, 2 at 3.00", "Hf": "2 at 3.25, 4 at 3.28"}}], "the parts' distances from each other": [2.89], "structure": {"elements, in order": "Al47Hf47", "positions": [[-16.2494, -4.7149, -1.1174], [-14.6235, -0.7426, 1.0823], [-14.8054, -10.0085, -5.2521], [-12.9543, -6.1873, -3.2038], [-13.003, -4.6571, -1.0749], [-11.3898, -0.7484, -3.2036], [-11.4416, -10.0557, -9.6022], [-11.3745, -0.7628, 1.068], [-11.3077, -10.0557, -5.3485], [-11.3592, -0.7483, 5.3396], [-11.3079, -10.0556, -1.0592], [-9.747, -6.1632, -7.4744], [-9.7463, -4.6337, -5.3407], [-9.7516, -6.1621, -3.2038], [-9.7459, -4.6338, -1.0666], [-9.7457, -6.1635, 1.0674], [-9.746, -4.6572, 3.2108], [-8.0526, -0.7699, -3.2037], [-7.9436, -10.0086, -9.6988], [-8.1257, -0.7428, 1.0537], [-8.1474, -10.067, -5.3454], [-8.1163, -0.7737, 5.3396], [-8.1472, -10.0672, -1.0621], [-6.4994, -6.1756, -7.4968], [-6.4996, -4.6731, -5.3448], [-6.4996, -6.1844, -3.2038], [-6.4998, -4.6731, -1.0627], [-16.2497, -6.1754, -7.4542], [-16.249, -4.7148, -5.2902], [-4.9469, -0.77, -3.2037], [-5.0541, -10.0095, -9.6978], [-4.8735, -0.7432, 1.0539], [-4.8523, -10.0672, -5.3454], [-14.6328, -0.7737, -3.2037], [-14.6017, -10.067, -9.6055], [-3.2536, -6.1634, -7.4748], [-3.2533, -4.6338, -5.3409], [-3.248, -6.1621, -3.2037], [-3.253, -4.6337, -1.0668], [-13.0017, -6.1632, -7.4766], [-13.0026, -4.6569, -5.3326], [-11.3745, -0.7626, -7.4755], [-11.4412, -10.0557, -13.8918], [-9.7943, -6.1873, -11.7472], [-9.7463, -4.657, -9.6183], [-8.126, -0.7432, -7.4615], [-7.9454, -10.0095, -13.7963], [-16.2492, -1.783, -1.0602], [-14.633, -3.6454, 1.0588], [-14.6011, -7.1506, -5.3417], [-12.9572, -9.0602, -3.2041], [-13.0013, -1.7869, -1.0741], [-11.3697, -3.627, -3.2035], [-11.3752, -7.1846, -9.5895], [-11.3744, -3.6389, 1.0679], [-11.3736, -7.1847, -5.3615], [-1.6297, -3.6271, -3.2039], [-11.3733, -7.1843, -1.0456], [-9.7219, -9.0513, -7.5456], [-9.7328, -1.7221, -5.3201], [-9.7335, -9.0422, -3.2036], [-9.7327, -1.7222, -1.0873], [-9.7221, -9.0514, 1.1377], [-9.7478, -1.7868, 3.2101], [-8.1124, -3.6541, -3.2038], [-8.1478, -7.1506, -9.6094], [-8.116, -3.6454, 1.0772], [-8.12, -7.1749, -5.3388], [-17.8768, -3.6691, -3.2037], [-8.1201, -7.1752, -1.0691], [-6.4996, -9.045, -7.4377], [-6.4999, -1.8206, -5.3836], [-6.4998, -9.0696, -3.2038], [-6.4996, -1.8206, -1.0237], [-16.2493, -9.0448, -7.5131], [-6.4998, -1.7829, 3.196], [-4.8869, -3.6541, -3.2038], [-4.8527, -7.1512, -9.6107], [-4.8833, -3.6461, 1.077], [-4.8793, -7.1752, -5.3385], [-14.6217, -3.669, -3.2038], [-14.629, -7.1749, -9.6119], [-3.2774, -9.0514, -7.5453], [-13.0163, -1.7221, 3.2232], [-13.0154, -9.0422, -11.7473], [-3.2667, -1.7223, -1.0874], [-13.0272, -9.0513, -7.4052], [-13.001, -1.7867, -5.3332], [-11.3744, -3.6383, -7.4755], [-1.6262, -7.1845, -5.3618], [-9.7918, -9.0603, -11.7468], [-9.748, -1.7868, -9.6176], [-8.1161, -3.6461, -7.4846], [-17.8959, -7.1513, -5.3399]]}}}, {"form": 2, "energy, eV": {"r²SCAN": 0.3, "PBEsol": 0.17, "RPBE": 0.24}, "in r²SCAN": {"parts": ["Al vacancy", "Al vacancy", "Al on Hf's site"], "the parts' distances from each other, from an antisite's lattice site": [4.73, 2.89, 2.86], "its vibrations' entropy over form 1's, with thermal expansion, in k": 1.5, "its share of these defects at 300 °C": 0.04}}, {"form": 3, "energy, eV": {"r²SCAN": 0.39, "PBEsol": 0.25, "RPBE": 0.33}, "in r²SCAN": {"parts": ["Al vacancy", "Al vacancy", "Al on Hf's site"], "the parts' distances from each other, from an antisite's lattice site": [3.25, 2.86, 2.86]}}, {"form": 4, "energy, eV": {"r²SCAN": 0.39, "PBEsol": 0.3, "RPBE": 0.33}, "in r²SCAN": {"parts": ["Al vacancy", "Hf vacancy"], "the parts' distances from each other": [3.0]}}, {"form": 5, "energy, eV": {"r²SCAN": 0.42, "PBEsol": 0.37, "RPBE": 0.38}, "in r²SCAN": {"parts": ["Al vacancy", "Hf vacancy"], "the parts' distances from each other": [2.86]}}, {"form": 6, "energy, eV": {"r²SCAN": 0.74, "PBEsol": 0.56, "RPBE": 0.64}, "in r²SCAN": {"parts": ["Al vacancy", "Al vacancy", "Al on Hf's site"], "the parts' distances from each other, from an antisite's lattice site": [5.37, 2.86, 2.86]}}], "hops, with energies likewise": [{"hop": 1, "from form": 2, "to form": 1, "moves": ["Al goes 2.64 Å, from Hf's site to Al's site"], "saddle, eV": {"r²SCAN": 0.6, "PBEsol": 0.48, "RPBE": 0.49}}, {"hop": 2, "from form": 5, "to form": 3, "moves": ["Al goes 2.73 Å, from Al's site to Hf's site"], "saddle, eV": {"r²SCAN": 0.9, "PBEsol": 0.68, "RPBE": 0.73}, "r²SCAN Vineyard prefactor from form 1, THz": 74.0}, {"hop": 3, "from form": 5, "to form": 1, "moves": ["Hf goes 3.34 Å, from Hf's site to Hf's site"], "saddle, eV": {"r²SCAN": 0.88, "PBEsol": 0.64, "RPBE": 0.73}, "r²SCAN Vineyard prefactor from form 1, THz": 26.0}, {"hop": 4, "from form": 5, "to form": 2, "moves": ["Al goes 2.65 Å along about ⟨010⟩, from Al's site to Hf's site"], "saddle, eV": {"r²SCAN": 1.02, "PBEsol": 0.81, "RPBE": 0.84}, "r²SCAN Vineyard prefactor from form 1, THz": 17.0}, {"hop": 5, "from form": 5, "to form": 4, "moves": ["Al goes 2.36 Å, from Al's site to Al's site"], "saddle, eV": {"r²SCAN": 1.02, "PBEsol": 0.78, "RPBE": 0.83}, "r²SCAN Vineyard prefactor from form 1, THz": 80.0}, {"hop": 6, "from form": 5, "to form": 6, "moves": ["Al goes 2.77 Å, from Al's site to Hf's site"], "saddle, eV": {"r²SCAN": 1.08, "PBEsol": 0.9, "RPBE": 0.93}, "r²SCAN Vineyard prefactor from form 1, THz": 27.0}, {"hop": 7, "from form": 4, "to form": 5, "moves": ["Hf goes 4.26 Å, from Hf's site to Hf's site"], "saddle, eV": {"r²SCAN": 2.39, "PBEsol": 2.22, "RPBE": 2.17}, "r²SCAN Vineyard prefactor from form 1, THz": 2.5}], "directions": {"along a": {"the hops in one period of r²SCAN's route, each in some orientation and sense": [2, 2, 3, 3], "limiting hop": {"r²SCAN": 2, "PBEsol": 2, "RPBE": 2}, "migration barrier, eV": {"r²SCAN": 0.9, "PBEsol": 0.68, "RPBE": 0.73, "spread": "0.22 eV, or 29% of their mean size"}, "activation energy, with its formation, eV": {"r²SCAN": 5.54, "PBEsol": 5.26, "RPBE": 4.87, "spread": "0.66 eV, or 13% of their mean size"}, "r²SCAN migration volume": -2.9, "rates": {"r²SCAN unstable mode, i THz": 2.8, "r²SCAN Vineyard prefactor from form 1, in the fixed cell, THz": 74.0, "prefactor with thermal expansion, as used, THz": 38.0, "log10 of the passages over one such saddle each way, per second, over the number of defects in the lowest form": {"100 °C": {"r²SCAN": 1.4, "PBEsol": 4.4, "RPBE": 3.7, "spread": 3.0}, "300 °C": {"r²SCAN": 5.7, "PBEsol": 7.6, "RPBE": 7.2, "spread": 1.9}, "400 °C": {"r²SCAN": 6.8, "PBEsol": 8.5, "RPBE": 8.1, "spread": 1.7}}}, "log10 of the defect's own diffusion coefficient at 300 °C, in cm²/s": {"r²SCAN": -9.8, "PBEsol": -8.0, "RPBE": -8.5}, "limiting saddle, in r²SCAN": {"moving atoms": [{"element": "Al", "off the straight line": 0.43, "neighbours": {"Al": "1 at 2.66, 1 at 2.98", "Hf": "1 at 2.86, 1 at 3.00, 1 at 3.13, 1 at 3.20, 1 at 3.25"}}], "structure": {"elements, in order": "Al47Hf47", "positions": [[-16.249, -4.7002, -1.1252], [-14.6168, -0.7463, 1.0644], [-14.6494, -10.0072, -5.3464], [-14.2063, -6.6517, -4.0333], [-13.0231, -4.6997, -1.1341], [-11.357, -0.7578, -3.2069], [-11.3341, -10.0534, -9.6284], [-11.3786, -0.7538, 1.0644], [-11.4137, -10.0443, -5.3441], [-11.3725, -0.7519, 5.3361], [-11.3166, -10.0588, -1.0564], [-9.7249, -6.1738, -7.4657], [-9.7409, -4.6508, -5.3292], [-9.6656, -6.1693, -3.1998], [-9.7296, -4.6553, -1.0693], [-9.8057, -6.1773, 1.0516], [-9.7742, -4.6618, 3.2056], [-8.0903, -0.7394, -3.2054], [-8.1506, -10.0633, -9.5975], [-8.1129, -0.7861, 1.0771], [-8.0947, -10.0788, -5.3426], [-8.1232, -0.7722, 5.3314], [-8.1724, -10.065, -1.091], [-6.4868, -6.1589, -7.5014], [-6.4947, -4.6548, -5.3463], [-6.5313, -6.1683, -3.2079], [-6.4976, -4.6661, -1.0559], [-16.0651, -6.2057, -7.4048], [-16.1497, -4.7533, -5.2614], [-4.8933, -0.743, -3.2152], [-4.8849, -10.0665, -9.6063], [-4.8735, -0.7361, 1.0765], [-4.8732, -10.0437, -5.3456], [-14.6256, -0.7447, -3.2028], [-14.6096, -10.0599, -9.616], [-3.2544, -6.1629, -7.5079], [-3.2466, -4.6488, -5.3498], [-3.2122, -6.1643, -3.2102], [-3.247, -4.6602, -1.0611], [-13.1677, -6.1857, -7.3967], [-13.0052, -4.6423, -5.3008], [-11.3642, -0.7772, -7.4716], [-11.3942, -10.0708, -13.8867], [-9.8086, -6.1811, -11.7424], [-9.7458, -4.6637, -9.6147], [-8.1223, -0.755, -7.4811], [-8.0352, -10.0373, -13.886], [-6.4957, -9.0191, -11.6907], [-16.2477, -1.7685, -1.07], [-14.6233, -3.6441, 1.0533], [-12.9882, -9.091, -3.1624], [-12.9916, -1.7743, -1.0799], [-11.3496, -3.6516, -3.1947], [-11.4028, -7.1721, -9.5448], [-11.3838, -3.6346, 1.0523], [-11.3839, -7.1517, -5.2883], [-1.6294, -3.6211, -3.2057], [-11.4112, -7.1603, -1.1491], [-9.7547, -9.0538, -7.4489], [-9.7318, -1.7562, -5.3334], [-9.7683, -9.0322, -3.2432], [-9.7379, -1.7786, -1.0698], [-9.7279, -9.0461, 1.1014], [-9.7517, -1.7742, 3.2017], [-8.109, -3.6157, -3.2071], [-8.1194, -7.1706, -9.6326], [-8.0841, -3.7033, 1.1063], [-8.1076, -7.1947, -5.3705], [-17.8855, -3.6674, -3.2209], [-8.0887, -7.1773, -1.0031], [-6.5006, -9.0402, -7.4891], [-6.4913, -1.7824, -5.3581], [-6.4937, -9.0528, -3.1954], [-6.4903, -1.7698, -1.0624], [-16.2705, -9.065, -7.541], [-6.4776, -1.8106, 3.2174], [-4.8731, -3.6526, -3.1989], [-4.8745, -7.1749, -9.6472], [-4.8702, -3.5773, 1.0238], [-4.8749, -7.1579, -5.3376], [-14.6194, -3.6009, -3.177], [-14.6179, -7.1786, -9.668], [-3.243, -9.0476, -7.5017], [-13.0077, -1.7648, 3.2022], [-13.0007, -9.0497, -11.7475], [-3.2528, -1.7523, -1.0739], [-12.9815, -9.0528, -7.5104], [-13.0043, -1.7707, -5.3244], [-11.3926, -3.6806, -7.4672], [-1.6293, -7.1949, -5.3699], [-9.7041, -9.0326, -11.784], [-9.7475, -1.7941, -9.6201], [-8.1167, -3.6391, -7.4774], [-17.9028, -7.1574, -5.3479]]}}}, "along b": {"the hops in one period of r²SCAN's route, each in some orientation and sense": [7, 3, 1, 4, 5], "limiting hop": {"r²SCAN": 7, "PBEsol": 7, "RPBE": 7}, "migration barrier, eV": {"r²SCAN": 2.39, "PBEsol": 2.22, "RPBE": 2.17, "spread": "0.22 eV, or 10% of their mean size"}, "activation energy, with its formation, eV": {"r²SCAN": 7.03, "PBEsol": 6.8, "RPBE": 6.31, "spread": "0.72 eV, or 11% of their mean size"}, "r²SCAN migration volume": 4.0, "rates": {"r²SCAN unstable mode, i THz": 1.6, "r²SCAN Vineyard prefactor from form 1, in the fixed cell, THz": 2.5, "prefactor with thermal expansion, as used, THz": 6.4, "log10 of the passages over one such saddle each way, per second, over the number of defects in the lowest form": {"100 °C": {"r²SCAN": -19.5, "PBEsol": -17.2, "RPBE": -16.5, "spread": 3.0}, "300 °C": {"r²SCAN": -8.2, "PBEsol": -6.7, "RPBE": -6.3, "spread": 1.9}, "400 °C": {"r²SCAN": -5.1, "PBEsol": -3.8, "RPBE": -3.4, "spread": 1.7}}}, "log10 of the defect's own diffusion coefficient at 300 °C, in cm²/s": {"r²SCAN": -22.2, "PBEsol": -20.9, "RPBE": -20.3}, "limiting saddle, in r²SCAN": {"moving atoms": [{"element": "Hf", "off the straight line": 0.88, "neighbours": {"Al": "1 at 2.66, 1 at 2.67, 1 at 2.73, 1 at 2.94, 1 at 3.01", "Hf": "1 at 3.06, 1 at 3.16"}}], "structure": {"elements, in order": "Al47Hf47", "positions": [[-15.9574, -4.579, -0.915], [-14.5996, -0.7293, 1.0997], [-14.5945, -10.0119, -5.3277], [-12.8779, -6.149, -3.2003], [-12.9827, -4.6164, -1.045], [-11.3667, -0.7414, -3.1952], [-11.316, -10.0512, -9.5947], [-11.4251, -0.7681, 1.075], [-11.4481, -10.0617, -5.3008], [-11.3229, -0.7689, 5.3585], [-11.3594, -10.0761, -1.0667], [-9.5403, -6.2204, -7.5273], [-9.7503, -4.6629, -5.3511], [-9.8158, -6.1663, -3.1969], [-9.7832, -4.6491, -1.0657], [-9.7345, -6.1509, 1.0765], [-9.5934, -4.6462, 3.2838], [-8.1331, -0.7454, -3.1822], [-8.1341, -9.9877, -9.5958], [-8.126, -0.7443, 1.0671], [-8.1187, -10.0885, -5.3042], [-8.1307, -0.8228, 5.3534], [-8.124, -10.0655, -1.0742], [-6.6339, -6.2148, -7.5219], [-6.4983, -4.6667, -5.3263], [-6.4861, -6.1622, -3.1982], [-6.4751, -4.656, -1.0837], [-16.2113, -6.1792, -7.4902], [-16.2076, -4.6139, -5.4149], [-4.9268, -0.726, -3.1971], [-4.9818, -10.0187, -9.6163], [-4.8517, -0.7346, 1.0537], [-4.8358, -10.0631, -5.3202], [-14.671, -0.7773, -3.1932], [-14.6665, -10.0741, -9.6003], [-3.3187, -6.145, -7.5009], [-3.2424, -4.6725, -5.3113], [-3.2391, -6.1856, -3.2015], [-3.2713, -4.6648, -1.0642], [-13.1447, -6.1791, -7.4332], [-12.9835, -4.6507, -5.3493], [-11.4296, -0.792, -7.4726], [-11.4344, -10.0733, -13.8973], [-10.1119, -6.2908, -11.7703], [-9.702, -4.6913, -9.6371], [-8.1269, -0.7508, -7.4688], [-8.1514, -10.0729, -13.8848], [-6.5414, -9.0032, -11.8063], [-16.2423, -1.7691, -1.0211], [-14.5839, -3.582, 1.1931], [-14.7393, -7.0871, -5.139], [-13.0435, -9.0204, -3.1511], [-13.0182, -1.7402, -1.0743], [-11.3726, -3.607, -3.2086], [-11.4425, -7.1832, -9.478], [-11.3411, -3.6562, 1.1386], [-11.3551, -7.1754, -5.4196], [-1.6193, -3.6434, -3.1832], [-11.3908, -7.1877, -1.0103], [-9.782, -9.1092, -7.3753], [-9.7597, -1.7576, -5.339], [-9.7552, -9.0458, -3.2084], [-9.7592, -1.7671, -1.0473], [-9.7601, -9.0668, 1.0652], [-9.7728, -1.7362, 3.1654], [-8.1368, -3.6603, -3.1987], [-7.6035, -5.2311, -11.6235], [-8.1153, -3.6321, 1.0001], [-8.1308, -7.1813, -5.2731], [-8.1309, -7.1548, -1.0788], [-6.5007, -9.0803, -7.4016], [-6.5119, -1.7466, -5.3282], [-6.4976, -9.0493, -3.2065], [-6.5099, -1.7722, -1.0535], [-16.263, -9.0493, -7.4536], [-6.4859, -1.7518, 3.1678], [-4.8585, -3.6353, -3.2018], [-4.8939, -7.1276, -9.7229], [-4.875, -3.6014, 1.0433], [-4.8869, -7.1746, -5.3353], [-14.6019, -3.682, -3.2275], [-14.6247, -7.1988, -9.6473], [-3.2867, -9.0232, -7.5224], [-12.9926, -1.7817, 3.2577], [-12.9985, -9.0667, -11.7002], [-3.2608, -1.7614, -1.1018], [-12.9973, -9.0397, -7.4978], [-13.0251, -1.7841, -5.3143], [-11.3416, -3.7104, -7.5149], [-1.7045, -7.2077, -5.4656], [-9.7571, -9.0726, -11.7899], [-9.7537, -1.7867, -9.5594], [-8.0982, -3.6067, -7.4379], [-17.8731, -7.1952, -5.3747]]}}}, "along c": {"the hops in one period of r²SCAN's route, each in some orientation and sense": [4, 1, 3, 4, 1, 3], "limiting hop": {"r²SCAN": 4, "PBEsol": 5, "RPBE": 5}, "migration barrier, eV": {"r²SCAN": 1.02, "PBEsol": 0.78, "RPBE": 0.83, "spread": "0.24 eV, or 27% of their mean size"}, "activation energy, with its formation, eV": {"r²SCAN": 5.65, "PBEsol": 5.37, "RPBE": 4.97, "spread": "0.69 eV, or 13% of their mean size"}, "r²SCAN migration volume": 1.3, "rates": {"r²SCAN unstable mode, i THz": 3.6, "r²SCAN Vineyard prefactor from form 1, in the fixed cell, THz": 17.0, "prefactor with thermal expansion, as used, THz": 23.0, "prefactor in a method with another limiting hop or lowest form, from r²SCAN's vibrations of those, with thermal expansion, as used, THz": {"PBEsol": 47.0, "RPBE": 47.0}, "log10 of the passages over one such saddle each way, per second, over the number of defects in the lowest form": {"100 °C": {"r²SCAN": -0.4, "PBEsol": 3.1, "RPBE": 2.5, "spread": 3.5}, "300 °C": {"r²SCAN": 4.4, "PBEsol": 6.8, "RPBE": 6.4, "spread": 2.4}, "400 °C": {"r²SCAN": 5.7, "PBEsol": 7.8, "RPBE": 7.5, "spread": 2.1}}}, "log10 of the defect's own diffusion coefficient at 300 °C, in cm²/s": {"r²SCAN": -10.0, "PBEsol": -8.1, "RPBE": -8.5}, "limiting saddle, in r²SCAN": {"moving atoms": [{"element": "Al", "off the straight line": 0.08, "neighbours": {"Hf": "2 at 2.80, 1 at 2.82, 1 at 2.84", "Al": "2 at 3.34, 1 at 3.36, 1 at 3.44"}}], "structure": {"elements, in order": "Al47Hf47", "positions": [[-16.2292, -4.707, -1.1067], [-14.6246, -0.6579, 1.1378], [-14.5701, -8.8545, -5.3416], [-13.0845, -6.2232, -3.2504], [-13.0352, -4.6581, -1.0804], [-11.3586, -0.7758, -3.2068], [-11.2879, -10.0707, -9.6459], [-11.3708, -0.7628, 1.0697], [-11.4305, -10.056, -5.3408], [-11.3761, -0.7508, 5.338], [-11.2873, -10.0726, -1.0362], [-9.7068, -6.1754, -7.4734], [-9.7491, -4.6632, -5.3429], [-9.7489, -6.1838, -3.211], [-9.7422, -4.6622, -1.068], [-9.7596, -6.1755, 1.0737], [-9.7372, -4.6612, 3.2106], [-8.1109, -0.7494, -3.2065], [-8.179, -10.0711, -9.5864], [-8.1155, -0.7857, 1.0739], [-8.099, -10.0841, -5.3437], [-8.1154, -0.7818, 5.3405], [-8.1757, -10.0672, -1.0857], [-6.5169, -6.1568, -7.4768], [-6.5009, -4.6467, -5.338], [-6.5334, -6.1563, -3.2095], [-6.506, -4.6558, -1.0724], [-16.0923, -6.2012, -7.422], [-16.1739, -4.7203, -5.2788], [-4.8827, -0.6589, -3.2794], [-4.8853, -10.0775, -9.5942], [-4.8763, -0.7519, 1.0763], [-4.876, -10.0456, -5.3421], [-14.6342, -0.7418, -3.2035], [-14.6427, -10.0667, -9.625], [-3.2621, -6.1608, -7.4771], [-3.2569, -4.6468, -5.3421], [-3.208, -6.1637, -3.212], [-3.2525, -4.6562, -1.0648], [-13.1987, -6.2214, -7.424], [-13.091, -4.6616, -5.3342], [-11.3749, -0.7877, -7.4687], [-11.3954, -10.074, -13.8797], [-9.8109, -6.1753, -11.7456], [-9.7525, -4.6606, -9.6138], [-8.1148, -0.7534, -7.4731], [-8.0403, -10.0555, -13.8799], [-6.5387, -9.0618, -11.6353], [-16.2371, -1.7701, -1.0509], [-14.6337, -3.6052, 1.0797], [-12.9449, -9.0747, -3.0729], [-13.0065, -1.7453, -1.0598], [-11.3939, -3.6755, -3.2194], [-11.3963, -7.1749, -9.5527], [-11.3707, -3.6413, 1.0733], [-11.4114, -7.2022, -5.3701], [-1.6277, -3.6177, -3.2149], [-11.3891, -7.1769, -1.0742], [-9.7604, -9.0489, -7.4385], [-9.7427, -1.7659, -5.3411], [-9.7488, -9.0557, -3.2447], [-9.7443, -1.8021, -1.0656], [-9.7234, -9.0422, 1.1194], [-9.7455, -1.7742, 3.2095], [-8.139, -3.6305, -3.2132], [-8.1167, -7.1659, -9.642], [-8.0921, -3.6833, 1.0831], [-8.1138, -7.1918, -5.3354], [-17.8617, -3.6817, -3.2039], [-8.1114, -7.1676, -1.0449], [-6.5032, -9.0445, -7.4844], [-6.5103, -1.7796, -5.344], [-6.5099, -9.0459, -3.2045], [-6.4886, -1.7516, -1.0837], [-16.2903, -9.0592, -7.5609], [-6.4867, -1.7936, 3.214], [-4.8725, -3.6202, -3.2071], [-4.89, -7.1986, -9.5665], [-4.89, -3.5989, 1.0245], [-4.8857, -7.1611, -5.3271], [-14.6241, -3.5798, -3.1624], [-14.627, -7.1786, -9.6941], [-3.2453, -9.0543, -7.4924], [-12.99, -1.7718, 3.2037], [-13.0013, -9.0561, -11.735], [-3.2587, -1.7453, -1.0867], [-12.9361, -9.0835, -7.604], [-13.0077, -1.7727, -5.3274], [-11.4029, -3.6895, -7.4555], [-1.6237, -7.1908, -5.3691], [-9.6989, -9.0241, -11.7933], [-9.7481, -1.7975, -9.6157], [-8.121, -3.6336, -7.4772], [-17.864, -7.189, -5.329]]}}}}, "for reference, copper's vacancy, calculated alike": {"migration barrier, eV": {"r²SCAN": 0.81, "PBEsol": 0.82, "RPBE": 0.69}, "activation energy, with its formation, eV": {"r²SCAN": 1.96, "PBEsol": 2.07, "RPBE": 1.68}}, "doubts": ["Some of these results are doubtful; see the notes after them."], "notes_on_the_results": {"doubts": ["The potential's search left paths untried or unsettled that might be lower."]}, "run_times": ["r²SCAN relaxation of the crystal, and its stresses in each functional, in our DFT code (4 atoms): 157 s on 16 vCPUs (AMD EPYC).", "r²SCAN relaxation in our DFT code (96 atoms): 23 s on 16 vCPUs (AMD EPYC).", "r²SCAN single point, with a search for lower electronic states, in our DFT code (96 atoms): 517 s on 16 vCPUs (AMD EPYC).", "PBEsol single point, with a search for lower electronic states, in our DFT code (96 atoms): 155 s on 16 vCPUs (Intel Xeon).", "RPBE single point, with a search for lower electronic states, in our DFT code (96 atoms): 271 s on 16 vCPUs (AMD EPYC).", "r²SCAN vibrations in our DFT code, 8 runs (94 to 96 atoms): 13 to 607 s each on one H200.", "search for forms and paths on a learned potential (94 atoms): 3,228 s on 16 vCPUs (Intel Xeon).", "r²SCAN single points on proposed structures in our DFT code, 7 runs (94 atoms): 13 to 18 s each on one H200.", "r²SCAN relaxation in our DFT code, 7 runs (94 atoms): 8 to 14 s each on one H200.", "r²SCAN climbing-image elastic band in our DFT code, 8 runs (94 atoms): 20 to 30 s each on one H200.", "r²SCAN single point, with a search for lower electronic states, in our DFT code, 13 runs (94 atoms): 19 to 30 s each on one H200.", "PBEsol single point, with a search for lower electronic states, in our DFT code, 13 runs (94 atoms): 13 to 22 s each on one H200.", "RPBE single point, with a search for lower electronic states, in our DFT code, 13 runs (94 atoms): 14 to 19 s each on one H200."]}